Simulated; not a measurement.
{"property": "segregation of a dopant, solute or vacancy to a planar fault", "host": "IrAl", "host_structure": "B2", "fault": "antiphase boundary on (1 1 0), with a shift of 1/2[1 -1 1]", "guest": "Ru on a site of Al", "series": ["Guests on sites of Al at the antiphase boundary on (1 1 0), with a shift of 1/2[1 -1 1] in B2 IrAl"], "definition": "A segregation energy is that of the cell with the guest at a site, less that with it at the reference, 11.7 Å from the fault's middle. A negative one means that the fault binds the guest. As the clean fault relaxed, its two sides moved 0.7 Å sideways from the ideal structure's.", "method": "r²SCAN, with plane waves and PAW, in a fixed periodic cell of 132 sites, in which the faults lie 23 Å apart and the guest 8.5 Å from its images. The learned potential PET-MAD, which knows no charge, relaxed 15 starts, with the guest or its neighbours pushed off each site. r²SCAN relaxed every atom, from each ideal site, keeping each start's symmetry. The plane waves faded out smoothly about a cutoff of 570 eV, with Gaussian smearing of 0.2 eV, and energies are taken to zero width. It was relaxed on 3×3×1 k-points, and its energy is on 9×8×2. The DFT code's search for lower electronic states ran on each final structure, on the coarser mesh, and included magnetic ones. PBEsol and RPBE repeated the main sites as single points on r²SCAN's structures, at 360 and 360 eV. The structures were scaled by 0.999 for PBEsol and 1.013 for RPBE, which brings the pure host to that functional's own volume. There is no spin–orbit coupling, and no vibration or temperature. Neighbours are listed out to 3.16 Å, or to 1.22 times the nearest one's distance if that is more. The ideal sites, and any forms of the potential's, were relaxed both from a moment of 2 μB on the guest and from none.", "known_errors": "These segregation energies haven't been checked against measurements. Wider or longer cells, or denser k-meshes, moved the energies of ten substitutional solutes in nonmagnetic elemental metals by 0.005 eV (5%) on average, and at most by 0.02. Larger cells weren't tried in compounds. A search with three times the starts and no symmetry changed one of 13 cases drawn at random, none of them an interstitial, by over 0.01 eV. That was Ni in TiN, by 0.06, which can leave its site in several directions. A metal's expansion is an estimate, corrected by the finer mesh's stress and a guessed stiffness, and can differ by 0.05 Å from its relaxed structure's.", "doubts": ["Some of these results are doubtful; see the notes after them."], "segregation_energy_on_the_site_nearest_the_fault's_middle_eV": {"r2SCAN": -0.729, "PBEsol": -0.605, "RPBE": -0.575}, "agreement": "The methods agree on the sign. They span 0.154, or 24% of their mean size.", "sites": [{"height_ang": 1.06, "segregation_energy_eV": {"r2SCAN": -0.729, "PBEsol": -0.605, "RPBE": -0.575}, "r2SCAN": {"without_the_guest": {"neighbours_ang": "1 Ir at 2.554, 2 Ir at 2.563, 2 Ir at 2.625, 2 Ir at 2.670, 2 Al at 2.826, 1 Al at 2.950, 2 Al at 2.994, 1 Al at 3.061", "bader_charge_e": 2.23}, "neighbours_ang": "1 Ir at 2.539, 2 Ir at 2.585, 2 Ir at 2.671, 1 Al at 2.696, 1 Al at 2.704, 2 Ir at 2.785, 1 Al at 2.978, 1 Al at 2.984, 1 Al at 3.063, 1 Al at 3.148", "move_off_the_site_ang": 0.14, "bader_charge_e": -0.01, "moment_muB": 1.13, "segregation_on_the_coarser_mesh_eV": -0.769}}, {"height_ang": 3.19, "segregation_energy_eV": {"r2SCAN": -0.334, "PBEsol": -0.288, "RPBE": -0.255}, "r2SCAN": {"without_the_guest": {"neighbours_ang": "2 Ir at 2.535, 2 Ir at 2.590, 2 Ir at 2.597, 2 Ir at 2.641, 1 Al at 2.950, 2 Al at 2.994, 1 Al at 2.999, 1 Al at 3.018, 1 Al at 3.061", "bader_charge_e": 2.32}, "neighbours_ang": "2 Ir at 2.556, 4 Ir at 2.625, 2 Ir at 2.719, 1 Al at 2.871, 2 Al at 3.007, 2 Al at 3.013, 1 Al at 3.057", "move_off_the_site_ang": 0.07, "bader_charge_e": 0.22, "moment_muB": 1.11, "segregation_on_the_coarser_mesh_eV": -0.372}}, {"height_ang": 5.33, "segregation_energy_eV": {"r2SCAN": 0.08}, "r2SCAN": {"without_the_guest": {"neighbours_ang": "2 Ir at 2.547, 4 Ir at 2.593, 2 Ir at 2.616, 3 Al at 2.993, 1 Al at 2.999, 1 Al at 3.005, 1 Al at 3.018", "bader_charge_e": 2.33}, "neighbours_ang": "2 Ir at 2.601, 4 Ir at 2.631, 2 Ir at 2.654, 1 Al at 2.980, 2 Al at 2.998, 1 Al at 3.003, 1 Al at 3.013, 1 Al at 3.041", "move_off_the_site_ang": 0.01, "bader_charge_e": 0.35, "moment_muB": 1.99, "segregation_on_the_coarser_mesh_eV": 0.061}}, {"height_ang": 9.57, "segregation_energy_eV": {"r2SCAN": 0.012}, "r2SCAN": {"without_the_guest": {"neighbours_ang": "2 Ir at 2.579, 6 Ir at 2.593, 4 Al at 2.994, 2 Al at 3.000", "bader_charge_e": 2.33}, "neighbours_ang": "2 Ir at 2.627, 4 Ir at 2.638, 2 Ir at 2.646, 1 Al at 2.944, 4 Al at 2.960, 1 Al at 2.967", "move_off_the_site_ang": 0.0, "bader_charge_e": 0.03, "segregation_on_the_coarser_mesh_eV": 0.019}}, {"height_ang": 11.69, "role": "the reference", "stands_at_eV": 0.0, "r2SCAN": {"without_the_guest": {"neighbours_ang": "4 Ir at 2.588, 4 Ir at 2.593, 4 Al at 2.993, 2 Al at 2.998", "bader_charge_e": 2.33}, "neighbours_ang": "8 Ir at 2.639, 2 Al at 2.950, 4 Al at 2.961", "move_off_the_site_ang": 0.0, "bader_charge_e": 0.02}}], "relaxation_volume_at_the_reference_from_the_cell's_pressure_r2SCAN_ang3": 2.8, "clean_fault_r2SCAN": {"energy_mJ_per_m2": 576, "expansion_along_the_normal_ang": 0.19, "volume_for_each_site_ang3": 13.52}, "perfect_crystal_r2SCAN": {"space_group": "Pm-3m (221)", "unstrained_cell_to_which_the_indices_refer": {"a_ang": 2.994, "b_ang": 2.994, "c_ang": 2.994, "alpha": 90.0, "beta": 90.0, "gamma": 90.0}, "bulk_modulus_at_fixed_shape_and_sites_GPa": 250}, "structures_r2SCAN": {"about": "The atoms are those nearest the guest, in Å from it, with z along the fault's normal.", "cell_ang": [[0.0, 8.467, 0.0], [-8.981, 0.0, 0.0], [-1.497, 0.723, 23.471]], "at_a_height_of_1.06_ang": ["Ru 0.000 0.000 0.000", "Ir -0.010 1.273 -2.197", "Ir 1.517 -2.076 0.269", "Ir -1.521 -2.075 0.267", "Ir 1.487 2.207 0.220", "Ir -1.491 2.208 0.215", "Al 1.481 -0.898 -2.066", "Al -1.495 -0.898 -2.066", "Ir 1.497 -0.038 2.347", "Ir -1.504 -0.038 2.344", "Al 2.974 0.048 0.142", "Al -2.981 0.049 0.141", "Al -0.004 2.062 2.265", "Al -0.004 -2.154 2.296", "Ir -0.006 -3.051 -2.160", "Ir 2.979 1.184 -2.147", "Ir -2.990 1.185 -2.148", "Al -0.003 -4.189 0.136", "Al 1.511 3.364 -2.078", "Al -1.525 3.366 -2.079", "Al 2.989 2.082 2.273", "Al -2.997 2.082 2.270", "Ir -0.006 -0.807 -4.273", "Al 3.003 -2.157 2.290", "Al -3.009 -2.157 2.290", "Al -0.004 -0.049 4.407", "Al 1.504 1.305 -4.214", "Al -1.517 1.305 -4.216", "Ir 2.987 -3.042 -2.156", "Ir -3.000 -3.041 -2.156"], "at_the_reference": ["Ru 0.000 0.000 0.000", "Ir 1.526 -0.006 2.151", "Ir -1.526 0.006 -2.151", "Ir -1.527 -0.006 2.152", "Ir 1.527 0.006 -2.152", "Ir 1.530 -2.150 0.005", "Ir 1.530 2.150 -0.003", "Ir -1.530 -2.150 0.003", "Ir -1.530 2.150 -0.005", "Al 0.001 -2.083 -2.089", "Al -0.001 2.083 2.089", "Al 2.959 0.000 0.000", "Al -2.959 0.000 0.000", "Al -0.001 -2.095 2.094", "Al 0.001 2.095 -2.094", "Al 0.000 4.234 0.000", "Al 2.996 2.118 2.127", "Al -2.996 -2.118 -2.127", "Al 2.997 -2.118 -2.127", "Al -2.997 2.118 2.127", "Al 2.997 -2.127 2.129", "Al -2.997 2.127 -2.129", "Al 2.998 2.127 -2.129", "Al -2.998 -2.127 2.129", "Al -0.001 -0.009 4.252", "Al 0.001 0.009 -4.252"]}, "notes_on_the_results": {"doubts": ["The guest's moment differs by over 1 μB between sites, so their energies are of unlike magnetic states.", "In PBEsol the largest moments at the main sites are 0, 0.27 and 0.49 μB, unlike r²SCAN's, so its energies are of another magnetic state."]}, "run_times": ["r²SCAN relaxation of the perfect crystal, in the DFT code (2 atoms): 17 s on 8 vCPUs (AMD EPYC).", "a search of a boundary's structures on the learned potential PET-MAD (22 atoms): 32 s on 16 vCPUs (AMD EPYC).", "r²SCAN relaxation of a fault, with single points of it and of the perfect crystal, in the DFT code (22 atoms): 722 s on 16 vCPUs (AMD EPYC).", "a search of a guest's sites and forms on the learned potential PET-MAD (132 atoms): 30 s on 16 vCPUs (Intel Xeon).", "r²SCAN runs of the wide cell without a guest, in the DFT code, 2 runs (132 atoms): 342 to 1,190 s each on 16 vCPUs (Intel Xeon).", "r²SCAN relaxation and single point of a guest at one site, in the DFT code, 5 runs (132 atoms): 1,005 to 3,385 s each on 32 vCPUs (AMD EPYC, Intel Xeon 6975P-C).", "r²SCAN relaxation and single point of a guest at one site, in the DFT code (132 atoms): 4,220 s on 16 vCPUs (Intel Xeon).", "r²SCAN relaxation and single point of a guest at one site, in the DFT code, 4 runs (132 atoms): 85 to 139 s each on one H100.", "PBEsol search for the perfect crystal's volume, in the DFT code (2 atoms): 5 s on 8 vCPUs (AMD EPYC).", "PBEsol single points on r²SCAN's structures, in the DFT code (132 atoms): 554 s on 16 vCPUs (AMD EPYC 9755).", "PBEsol single points on r²SCAN's structures, in the DFT code, 2 runs (132 atoms): 38 to 85 s each on one H100.", "RPBE search for the perfect crystal's volume, in the DFT code (2 atoms): 6 s on 8 vCPUs (AMD EPYC).", "RPBE single points on r²SCAN's structures, in the DFT code (132 atoms): 1,043 s on 16 vCPUs (Intel Xeon 6975P-C).", "RPBE single points on r²SCAN's structures, in the DFT code, 2 runs (132 atoms): 38 to 47 s each on one H100."]}